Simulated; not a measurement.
{"formula": "CuTaPS5", "space_group": "P-1", "property": "effective masses", "method": {"name": "r²SCAN+rVV10 without spin–orbit coupling or phonons, as the bare bands' conductivity masses, averaged over each edge's carriers at 300 K", "program": "The DFT code and BoltzTraP2 26.3.1"}, "notes": ["The layers lie in the ac plane.", "A carrier's mass is the harmonic mean over directions.", "The distance to the next band is the least at one k-point, among the states within 0.1 eV of the edge.", "Values are capped at 50 mₑ. A heavier mass is only rough, and the interpolation's noise can make it far too light.", "Coordinates of k are in the reciprocal axes of the conventional cell.", "The remaining notes are on the crystal's structure and ground state.", "r²SCAN+rVV10 puts Cu's and Ag's filled d levels too high, so such a compound's gap is typically 0.6 to 1.1 eV too narrow, and can close."], "caution": "Some of these results are doubtful; see the notes after them.", "structure": {"cell": {"a": 6.925, "b": 6.934, "c": 14.774, "alpha": 77.99, "beta": 89.87, "gamma": 76.86}, "sites": [["Cu", "2i", 0.038, 0.3345, 0.3678], ["Cu", "2i", 0.4472, 0.7364, 0.8531], ["Ta", "2i", 0.2022, 0.5003, 0.4999], ["Ta", "2i", 0.2971, 0.5014, 0.9998], ["P", "2i", 0.0627, 0.223, 0.1515], ["P", "2i", 0.4648, 0.6536, 0.6417], ["S", "2i", 0.0081, 0.4656, 0.8864], ["S", "2i", 0.0671, 0.2069, 0.5253], ["S", "2i", 0.0918, 0.0884, 0.2839], ["S", "2i", 0.1541, 0.8619, 0.9219], ["S", "2i", 0.2547, 0.5475, 0.3305], ["S", "2i", 0.2753, 0.4517, 0.6696], ["S", "2i", 0.3183, 0.1413, 0.0767], ["S", "2i", 0.4146, 0.8847, 0.7035], ["S", "2i", 0.4419, 0.7535, 0.5009], ["S", "2i", 0.4752, 0.6095, 0.111]], "relaxed_in": "r²SCAN+rVV10", "starting_structure": "a guess, made by putting other elements into another crystal's structure, and relaxing or resizing it with learned potentials"}, "values": {"electron_mass_mₑ": 1.4, "electron_masses_by_direction_mₑ": {"along a": 0.59, "at 9° from the normal to the ac plane": 3.0, "at 3° from the normal to the ab plane": 13}, "electron_mass_within_layers_mₑ": 1.1, "electron_density_of_states_mass_mₑ": 1.8, "effective_density_of_conduction_states_at_300_K_per_cm3": 6.2e+19, "conduction_bottom_at": "zone-boundary point k = (0, 0.5, 0.5)", "distance_to_the_next_conduction_band_eV": 0.04, "hole_mass_mₑ": 3.0, "hole_masses_by_direction_mₑ": {"at 12° from b": 1.4, "along a": 3.1, "normal to the ab plane": "over 50"}, "hole_mass_within_layers_mₑ": 5.6, "hole_density_of_states_mass_mₑ": 3.3, "effective_density_of_valence_states_at_300_K_per_cm3": 1.5e+20, "valence_top_at": "zone-boundary point k = (0, 0.5, 0)", "distance_to_the_next_valence_band_eV": 0.23}, "ground_state": {"method": "r²SCAN+rVV10", "program": "dft", "energy_above_hull_meV_per_atom": 13, "magnetic_order": "none"}, "notes_on_the_results": {"notes": ["The valence band comes within 0.02 eV of its top at the zone-boundary point k = (0, 0.5, 0.5) too.", "Holes, whose edge lies at the zone-boundary point k = (0, 0.5, 0): 1.45 mₑ at 12° from b, 3.07 along a and 1200 normal to the ab plane, with a harmonic mean of 2.96. Within the layers the mass runs from 3.07 mₑ along a to 31.1 along c, with a harmonic mean of 5.59. Their band comes within 0.02 eV of that edge at the zone-boundary point k = (0, 0.5, 0.5), where the gap counts as direct. Their density-of-states mass, with all bands and valleys, is 3.25 mₑ. At the edge's own wavevector, the next band lies 0.36 eV lower. Among the states within 0.1 eV of the edge, that vertical distance falls to about 0.23 eV.", "The gap of these bands, 0.44 eV, is well under HSE06's with spin–orbit coupling, 1.05, so their edges may be other states than the real ones, or have other shapes."], "on_the_method": {"known_error": "These bands' gap is far from HSE06's, which our tests don't cover, and a light band's mass can then be off by a factor of two or more."}}, "run_times": {"this_property": ["r²SCAN+rVV10 single point with band energies, 5 runs (32 atoms, 40 k-points): from 28 s (bands at 50 k-points) to 96 s (bands at 320 k-points) on 16 vCPUs (AMD EPYC), summing to 5.5 min.", "BoltzTraP2, band interpolation and Boltzmann transport (32 atoms, 5 bands, 533 irreducible k-points): 4 s on 4 vCPUs (Intel Xeon).", "Together these used 88 vCPU-minutes."]}}